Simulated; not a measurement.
{"property": "how strain changes a point defect's energies", "host": "wurtzite AlN", "formula": "AlN", "defect": "W on a site of Al", "symbol": "W_Al", "method": "Plane-wave PAW DFT, in a supercell of 300 sites with one k-point at Γ, Gaussian smearing of 0.01 eV and no symmetry, at 0 K and without vibrations, dispersion or spin–orbit coupling. Each charge starts from its own lowest site, structure and spin, which a search of many sites, rebonded shapes and random moves had found in r²SCAN and HSE06, without strain. HSE06 relaxed the atoms to 0.005 eV/Å without strain, and to 0.01 at each strain of the series. DD-r²SCAN and r²SCAN each moved the atoms again, without strain. Each method has its own lattice and elastic constants, and its cutoff's middle is 510 eV in HSE06, 570 eV in DD-r²SCAN and 570 eV in r²SCAN. DD-r²SCAN is a dielectric-dependent global hybrid on r²SCAN, whose 23.6% of exact exchange is the inverse of r²SCAN's optical permittivity. G₀W₀ gives only the slope of the host's gap, on r²SCAN's orbitals and lattice and among 6×6×2 k-points, and warned that its gap or screening isn't converged. Each relaxed cell was searched for lower electronic states, with an open shell's net spin held. A strained one starts from the unstrained structure and magnetic order, so another form may come lower under strain. Dipoles come from the stress less the perfect supercell's, averaged over the defect's own symmetry. Charged formation energies have Kumagai and Oba's correction, with r²SCAN's static permittivity and its slope in the strain. Their dipoles take the band edge's own slope, in place of the program's estimated offset.", "known_error": "Against measurements, and as a share of their mean size, HSE06 missed the volumes of 12 dopants in Si, Ge, GaAs and diamond by 20% on average, the pressure shifts of 16 levels in Si, Ge, GaAs and InP by 19%, and the traceless dipoles of 6 defects in Si and diamond by 26%, with every clear sign right. Most of those levels' shifts are largely the band's own. No other host was checked, and so no oxide or nitride.", "definitions": "Strain and stress are positive in tension. The conventional cell's a lies along x and its b in the plane of x and y, and tensors are listed as xx, yy, zz, yz, xz and xy. The elastic dipole is minus the formation energy's slope in the strain, with the atoms' chemical potentials fixed. The relaxation volume is that energy's slope in the pressure, where 1 Å³ is 6.24 meV/GPa. It's the crystal's change of volume at a fixed number of sites. An atom's listed neighbours are only its nearest, and may leave out bonds that are over about a tenth longer. A charged defect's values depend on where its electrons go, and have the Fermi level tied to the valence band's top unless they name the conduction band. Where a strain splits either edge, dipoles and slopes take its mean, while the series takes the highest valence state and the lowest conduction one. Under biaxial strain the crystal is a film on the named plane with a free face, and under uniaxial stress a bar along the named direction with free sides, both by linear elasticity. Slopes are for the printed orientation under each equivalent plane or direction. The series takes at each sign the one that lowers the energy most, as if the defect could turn. Each charge is oriented and turned by itself, so the difference of two charges' printed slopes needn't be a level's. The values hold only for the printed form and its copies under the host's symmetry. Any form on an unlike site or along an unlike bond (basal instead of along c, or the reverse) wasn't strained, though it can lie close in energy and have slopes of the other sign.", "notes": ["By the search it can also take the charge -2, -1 and 0, at which it wasn't strained."], "host_crystal": {"space_group": "P6_3mc", "a_b_c_Å": {"HSE06": [3.105, 3.105, 4.968], "DD-r²SCAN": [3.094, 3.094, 4.951], "r²SCAN": [3.107, 3.107, 4.979]}, "volume_per_atom_Å3": {"HSE06": 10.37, "DD-r²SCAN": 10.26, "r²SCAN": 10.41}, "bulk_modulus_GPa": {"HSE06": 212, "DD-r²SCAN": 220, "r²SCAN": 210}, "elastic_constants_in_HSE06_GPa": {"C11": 406, "C12": 140, "C13": 110, "C33": 381, "C44": 123, "C66": 133}, "band_gap_eV": {"HSE06": 5.62, "DD-r²SCAN": 6.79, "r²SCAN": 4.91}, "gap_under_pressure_meV_per_GPa": {"HSE06": 43.7, "DD-r²SCAN": 43.8, "r²SCAN": 42.1, "G₀W₀": 47.5}, "dipole_to_add_per_unit_charge_for_the_conduction_band_in_HSE06_eV": [12.2, 12.2, 4.4, 0.0, 0.0, 0.0]}, "states": [{"charge": 3, "net_spin_μB": 0, "structure_in_HSE06": {"point_group_within_0.1_Å": "3m", "in_words": "One W has 4 N at 1.86 Å, and lies on a site of Al, which in the perfect crystal has 4 neighbours at a mean 1.89 Å.", "nearest_atoms_Å": ["W 0.00 0.00 0.00", "N 0.00 0.00 1.86", "N 1.54 -0.89 -0.53", "N -1.54 -0.89 -0.53", "N 0.00 1.78 -0.53"]}, "Bader_charges_and_volumes_in_HSE06": "W +2.60 e and 10.8 Å³; the perfect host's Al +2.48 e and 3.7 Å³; the perfect host's N -2.48 e and 17.0 Å³", "elastic_dipole_eV": {"HSE06": [1.2, 1.2, 22.7, 0.0, 0.0, 0.0], "DD-r²SCAN": [1.2, 1.2, 23.2, 0.0, 0.0, 0.0], "r²SCAN": [1.6, 1.6, 23.5, 0.0, 0.0, 0.0]}, "relaxation_volume_Å3": {"HSE06": 7.0, "DD-r²SCAN": 6.9, "r²SCAN": 7.5}, "relaxation_volume_with_the_Fermi_level_at_the_conduction_band_Å3": {"HSE06": 28.0, "DD-r²SCAN": 28.0, "r²SCAN": 27.8}, "slopes_of_the_formation_energy": {"meV_per_%_of_biaxial_strain": {"(0 0 1)": {"HSE06": 107, "DD-r²SCAN": 106, "r²SCAN": 97}}, "meV_per_%_of_strain_under_uniaxial_stress": {"[1 0 0], [1 1 0], [0 1 0]": {"HSE06": 38, "DD-r²SCAN": 38, "r²SCAN": 35}}}}, {"charge": 2, "net_spin_μB": 1, "structure_in_HSE06": {"point_group_within_0.04_Å": "m", "in_words": "One W has 4 N at 1.90 to 1.96 Å, and lies on a site of Al, which in the perfect crystal has 4 neighbours at a mean 1.89 Å. The largest moments, in μB, are 0.69 on W.", "nearest_atoms_Å": ["W 0.00 0.00 0.00", "N 1.56 -0.98 -0.46", "N -0.07 1.84 -0.46", "N -1.63 -0.94 -0.49", "N -0.03 -0.02 1.96"]}, "Bader_charges_and_volumes_in_HSE06": "W +2.32 e and 11.8 Å³", "elastic_dipole_eV": {"HSE06": [2.4, 3.5, 14.3, 0.1, 0.2, -1.0], "DD-r²SCAN": [2.6, 3.8, 14.7, 0.2, 0.3, -1.1], "r²SCAN": [2.6, 3.8, 15.2, 0.2, 0.3, -1.0]}, "relaxation_volume_Å3": {"HSE06": 5.5, "DD-r²SCAN": 5.5, "r²SCAN": 5.9}, "relaxation_volume_with_the_Fermi_level_at_the_conduction_band_Å3": {"HSE06": 19.5, "DD-r²SCAN": 19.5, "r²SCAN": 19.4}, "slopes_of_the_formation_energy": {"meV_per_%_of_biaxial_strain": {"(0 0 1)": {"HSE06": 24, "DD-r²SCAN": 20, "r²SCAN": 19}}, "meV_per_%_of_strain_under_uniaxial_stress": {"[1 0 0], [1 1 0]": {"HSE06": 16, "DD-r²SCAN": 15, "r²SCAN": 14}, "[0 1 0]": {"HSE06": -6, "DD-r²SCAN": -9, "r²SCAN": -9}}}}, {"charge": 1, "net_spin_μB": 2, "structure_in_HSE06": {"point_group_within_0.04_Å": "3m", "in_words": "One W has 4 N at 1.97 to 2.08 Å, and lies 0.23 Å from a site of Al, which in the perfect crystal has 4 neighbours at a mean 1.89 Å. The largest moments, in μB, are 1.41 on W.", "nearest_atoms_Å": ["W 0.00 0.00 0.00", "N 1.67 -0.96 -0.39", "N -1.67 -0.96 -0.39", "N 0.00 1.93 -0.39", "N 0.00 0.00 2.08"]}, "Bader_charges_and_volumes_in_HSE06": "W +2.00 e and 13.0 Å³", "elastic_dipole_eV": {"HSE06": [6.7, 6.7, 7.4, 0.0, 0.0, 0.0], "DD-r²SCAN": [7.1, 7.1, 8.2, 0.0, 0.0, 0.0], "r²SCAN": [6.7, 6.7, 8.5, 0.0, 0.0, 0.0]}, "relaxation_volume_Å3": {"HSE06": 5.2, "DD-r²SCAN": 5.5, "r²SCAN": 5.7}, "relaxation_volume_with_the_Fermi_level_at_the_conduction_band_Å3": {"HSE06": 12.2, "DD-r²SCAN": 12.5, "r²SCAN": 12.4}, "slopes_of_the_formation_energy": {"meV_per_%_of_biaxial_strain": {"(0 0 1)": {"HSE06": -90, "DD-r²SCAN": -96, "r²SCAN": -88}}, "meV_per_%_of_strain_under_uniaxial_stress": {"[1 0 0], [1 1 0], [0 1 0]": {"HSE06": -32, "DD-r²SCAN": -34, "r²SCAN": -31}}}}], "levels": [{"transition": "(+3/+2)", "above_the_valence_band_eV": {"HSE06": 1.62, "DD-r²SCAN": 1.99, "r²SCAN": 1.17}, "growth_of_its_distance_from_the_valence_band_meV_per_GPa": {"HSE06": -10, "DD-r²SCAN": -9, "r²SCAN": -10}, "growth_of_its_distance_from_the_conduction_band_meV_per_GPa": {"HSE06": 53, "DD-r²SCAN": 53, "r²SCAN": 52}}, {"transition": "(+2/+1)", "above_the_valence_band_eV": {"HSE06": 2.25, "DD-r²SCAN": 2.62, "r²SCAN": 1.76}, "growth_of_its_distance_from_the_valence_band_meV_per_GPa": {"HSE06": -1, "DD-r²SCAN": 0, "r²SCAN": -2}, "growth_of_its_distance_from_the_conduction_band_meV_per_GPa": {"HSE06": 45, "DD-r²SCAN": 44, "r²SCAN": 44}}], "agreement_of_the_methods": "Each of the defect's volumes and slopes has 3 methods. Of the 16 that aren't close to zero, they agree on every sign, and their range is a median 8% of the largest size. They agree on the order of the charges' volumes.", "series_in_HSE06": {"hydrostatic_pressure": {"volume_change_%": [-1.5, 0.0, 1.5], "pressure_GPa": [3.27, 0.0, -3.08], "band_gap_eV": [5.761, 5.623, 5.485], "charge_+3": {"change_in_formation_energy_meV": [141, 0, -137], "the_same_at_the_conduction_band_meV": [556, 0, -550], "mean_distance_from_W_to_its_4_nearest_N_Å": [1.859, 1.862, 1.866]}, "charge_+2": {"change_in_formation_energy_meV": [110, 0, -106], "the_same_at_the_conduction_band_meV": [387, 0, -381], "mean_distance_from_W_to_its_4_nearest_N_Å": [1.92, 1.925, 1.929]}, "charge_+1": {"change_in_formation_energy_meV": [106, 0, -102], "the_same_at_the_conduction_band_meV": [245, 0, -240], "mean_distance_from_W_to_its_4_nearest_N_Å": [1.991, 1.997, 2.002]}, "(+3/+2)_above_the_valence_band_eV": [1.589, 1.62, 1.651], "(+2/+1)_above_the_valence_band_eV": [2.25, 2.254, 2.258]}, "biaxial_strain_on_(0 0 1)": {"strain_%": [-2.0, -1.0, 0.0, 1.0, 2.0], "stress_GPa": [-10.51, -5.05, 0.0, 4.65, 8.92], "volume_change_per_unit_strain": 1.42, "band_gap_eV": [6.014, 5.84, 5.623, 5.405, 5.189], "rise_of_the_valence_top_beyond_its_mean_slope_meV": [28, -2, 0, -4, -15], "charge_+3": {"change_in_formation_energy_meV": [-152, -118, 0, 89, 147], "the_same_at_the_conduction_band_meV": [1022, 534, 0, -564, -1154], "mean_distance_from_W_to_its_4_nearest_N_Å": [1.853, 1.857, 1.862, 1.867, 1.872]}, "charge_+2": {"change_in_formation_energy_meV": [-6, -31, 0, 13, 8], "the_same_at_the_conduction_band_meV": [776, 404, 0, -423, -859], "mean_distance_from_W_to_its_4_nearest_N_Å": [1.911, 1.918, 1.925, 1.932, 1.939]}, "charge_+1": {"change_in_formation_energy_meV": [211, 89, 0, -93, -188], "the_same_at_the_conduction_band_meV": [602, 307, 0, -310, -621], "mean_distance_from_W_to_its_4_nearest_N_Å": [1.98, 1.989, 1.997, 2.005, 2.013]}, "(+3/+2)_above_the_valence_band_eV": [1.765, 1.707, 1.62, 1.544, 1.481], "(+2/+1)_above_the_valence_band_eV": [2.471, 2.375, 2.254, 2.149, 2.059]}, "uniaxial_stress_along_[1 0 0]_unless_another_is_named": {"strain_%": [-1.0, 0.0, 1.0], "stress_GPa": [-3.53, 0.0, 3.35], "volume_change_per_unit_strain": 0.51, "band_gap_eV": [5.698, 5.623, 5.544], "charge_+3": {"change_in_formation_energy_meV": [-40, 0, 33], "the_same_at_the_conduction_band_meV": [186, 0, -203], "mean_distance_from_W_to_its_4_nearest_N_Å": [1.861, 1.862, 1.864]}, "charge_+2": {"direction": ["[1 0 0]", null, "[0 1 0]"], "change_in_formation_energy_meV": [-21, 0, -9], "the_same_at_the_conduction_band_meV": [130, 0, -166], "mean_distance_from_W_to_its_4_nearest_N_Å": [1.922, 1.925, 1.927]}, "charge_+1": {"change_in_formation_energy_meV": [31, 0, -34], "the_same_at_the_conduction_band_meV": [106, 0, -113], "mean_distance_from_W_to_its_4_nearest_N_Å": [1.994, 1.997, 2.0]}, "(+3/+2)_above_the_valence_band_eV": [1.639, 1.62, 1.578], "(+2/+1)_above_the_valence_band_eV": [2.306, 2.254, 2.229]}}, "run_times": ["HSE06 relaxation and search for lower states of the perfect supercell, in the DFT code (300 atoms): 30 s on one H100.", "HSE06 relaxation and search for lower states, in the DFT code, 3 runs (300 atoms): 32 to 76 s each on one H200.", "HSE06 relaxations and searches for lower states under strain of the perfect supercell, in the DFT code, 4 runs (300 atoms): 50 to 97 s each on one H200.", "HSE06 relaxations and searches for lower states under strain, in the DFT code (300 atoms): 221 s on one H100.", "HSE06 relaxations and searches for lower states under strain, in the DFT code, 2 runs (300 atoms): 204 to 414 s each on one H200.", "DD-r²SCAN relaxation and search for lower states of the perfect supercell, in the DFT code (300 atoms): 43 s on one H200.", "DD-r²SCAN relaxation and search for lower states, in the DFT code, 3 runs (300 atoms): 47 to 76 s each on one H200.", "r²SCAN relaxation and search for lower states of the perfect supercell, in the DFT code (300 atoms): 66 s on 16 vCPUs (AMD EPYC).", "r²SCAN relaxation and search for lower states, in the DFT code, 3 runs (300 atoms): 139 to 274 s each on 16 vCPUs (AMD EPYC, Intel Xeon)."]}